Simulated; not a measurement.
{"film": "amorphous In–Zn oxide (In:Zn = 1:3)", "defect": "one added O", "series": "Added O atoms in amorphous In–Zn oxide (In:Zn = 1:3), from site to site", "method": "Plane-wave PAW DFT in our DFT code, at the one k-point (¼, ¼, ¼) and at the film's own fixed lattice. r²SCAN found the structures, with the middle of a smooth cutoff at 330 eV in the searches and then at 540 eV. HSE06, DD-PBE0 and HISS are single points at those structures, at 510 eV. DD-PBE0 has 1/ε∞ = 0.252 of exact exchange, by the film's calculated ε∞, and HISS is a double range-separated hybrid. An even number of electrons was relaxed without spin, and then tested for a lower magnetic state in r²SCAN, but in the hybrids only at a peroxide's saddles with a narrow gap. \"HSE06, relaxed\" is no single point, but has each structure converged again in HSE06. At each charge DFT relaxed starting structures about the site. Where a first round of those gave a form of the wanted sort, with an even number of electrons, a learned potential proposed more. The lowest form of that sort was taken, which needn't be the lowest in the cell. Where hops were searched, it then settled, step by step, into any lower minimum that it reaches with its charge kept, either over less than 0.2 eV or, if that minimum is no hop away, by a way no higher than its lowest hop. The film wasn't annealed about it. At −2 the added O is an oxide ion like the rest, and is taken to be the one that is left over when all O are matched to the perfect film's sites by the least movement. At 0 two O are bonded, as a peroxide. The first starts lay within about 3.5 Å of the chosen O, and were followed wherever they relaxed to. The charge −1, which has one hole within 4.2 Å of the added O, was searched from their forms. A single hole counts as trapped if two atoms have at least 0.45 of its spin in r²SCAN, by Hirshfeld's moments. r²SCAN tends to spread a hole, and to distort the film too little about it. It may find none where a hybrid would, and the hybrids' single points may bind one too weakly. That, or a missed form, would make the correlation energy U too low. So a hole was also relaxed in HSE06 directly, with the metals pushed back from one O near the defect, and the spin set there. It began from r²SCAN's lowest minimum, or from the form with no hole, and r²SCAN's starts may include its result. In \"HSE06, relaxed\", levels and comparisons between sites take the lower of the two forms, unless that hole went over 4.2 Å away. Where it's over 0.1 eV the lower, those comparisons leave out the other methods' values that involve this charge, as a film's means always do. They leave out those values in every method where HSE06's hole didn't stay at the defect, and r²SCAN's lies over 0.2 eV above one that spread or went elsewhere. A hop moves the defect by over 1.5 Å, or changes which anions are bonded to each other. It keeps its charge all the way, and in r²SCAN has a barrier back of at least 0.15 eV. Ways on which the charge leaves for a band weren't aimed at, and don't count. An oxide ion often moves by pushing on the next, so any O within 3 Å of it may make that move. But where the spare's own place moves no more than 1.5 Å, it's called a rearrangement, and isn't ranked among the ion's hops. A peroxide's paths were searched without spin, so a lower one on which its two holes part would be missed. A hop's barrier is r²SCAN's highest saddle over the start, with no zero-point energy or correction for images. Where it has several, those within 0.1 eV of that one were tested too, and some lower ones, as where its prefactor is large. So was every saddle at which a peroxide's bond is over 1.6 Å long, or shared with a third O, as the hybrids raise those. Its rate adds the waiting time over any of them that lengthens the wait by a quarter or more in some method. An untested one may still be the slowest. A rate is along that one way, and counts no time in any minimum but the start. A hop's end may fall further. A single hop may be undone, so these aren't the activation energies of diffusion. Climbing-image nudged elastic bands (NEBs) ran towards the likeliest neighbouring minima. A saddle was sought at each hump, and any that converged was relaxed down both sides, until saddles, or NEBs with no hump, joined the two ends, or a few rounds had run. The lowest hops found are given, with each sort of end in turn. Rates are from harmonic transition-state theory with quantum modes and no thermal expansion, times Skodje and Truhlar's tunnelling factor for a parabolic barrier. A prefactor is one saddle's rate divided by exp(−barrier/kT), so it includes the zero-point energy, which the barrier leaves out. Every method's rate has r²SCAN's prefactor, in which any other mode within 15 cm⁻¹ of zero counts as 15. The modes are the whole cell's, at the lower cutoff. Structures and charges are r²SCAN's. A way that was still unjoined after a few rounds of NEBs was dropped, unless those put it under every joined hop, in which case more were run. In, Ga and Zn count as bonded to O, F or N within 2.65, 2.35 and 2.5 Å, and to Cl within 0.35 more. Two anions are bonded within 2.1 Å, or 2.3 with Cl. A metal's count of O leaves out an added O₂. Its bond to O is broken or made if it passes that length by 0.15 Å on both sides.", "film's_making": "The film is modelled by 7 cubic, periodic and stoichiometric cells of 153 atoms, with no surface and no hydrogen of their own. A learned potential cooled each from a melt, at 30 K/ps from 1,900 to 700 K, at no pressure. Most compositions were cooled more slowly, but those like this one then tend to crystallise. 3 more of this film's cells were dropped for beginning to crystallise. r²SCAN relaxed the cells to zero pressure, though a cube keeps a shear stress of about 1 GPa, and aged them: it put a vacancy (neutral, and +2) or a proton at each O, or a hydride beside each metal atom, relaxed, undid that and relaxed again, and kept any form that was over 0.04 eV lower with no O–O or metal–metal bond. A wider search can still find lower ones. A sputtered or ALD film isn't made so, and its structure may differ.", "known_errors": "At 14 sites of seven such defects in two compositions, r²SCAN's search was repeated with about twice the starts and paths. Two, of F and Cl in an O's place, found lower starts and hadn't ended. Of the others' 14 lowest barriers, eight stayed within 0.05 eV, and six fell, by 3 to 23%, so a lower hop is often missed. Converged again in cells four times as large, in r²SCAN at the lower cutoff, 13 barriers moved by 0.06 eV (root mean square; 4% of their mean), and one of them by about 20%. Another, which moves 26 atoms, didn't converge there. At the same structures, 94 r²SCAN barriers, none of them O₂'s, differed in VASP by 0.05 eV (root mean square; 4% of their mean), and the oxide ion's by 9%. Against the RPA at the same structures, 131 barriers of F, Cl, N₂ and the oxide ion differed by 8% in r²SCAN, 4% in HSE06, 5% in DD-PBE0 and 14% in HISS (root mean squares, over their mean of 1.3 eV). But 31 of a peroxide were on average 5% under the RPA's in r²SCAN, and 28% over it in HSE06, 33% in DD-PBE0 and 55% in HISS. These defects' prefactors weren't tested, and nor was the harmonic approximation.", "lab_check": "We know of no measured barrier or rate that is surely this defect's, so these values are unchecked.", "cell": {"atoms": "In18 Zn54 O81", "side_Å": 12.42, "film's_density_g/cm³": 6.03}, "site": "cell 7, site 131, an O that was chosen at random, apart from its cell's others", "charges": [{"charge": "−2", "start": {"it_is": "an oxide ion", "its_anions": [{"atom": "O", "its_metals_(and_how_many_O_each_has)": "Zn at 1.99 Å (5 O), Zn at 2.05 Å (4 O), In at 2.16 Å (6 O), In at 2.18 Å (6 O)", "Bader_charge_e": -1.29}]}, "other_charges'_lowest_forms,_with_electrons_at_the_conduction_edge": {"0": {"away_Å": 7.6, "over_this_start,_with_that_move_but_no_barrier_eV": {"r²SCAN": 0.99, "HSE06": 1.3, "DD-PBE0": 1.92, "HISS": 2.11, "HSE06, relaxed": 1.33}}, "−1": {"away_Å": 8.3, "over_this_start,_with_that_move_but_no_barrier_eV": {"r²SCAN": 0.61, "HSE06": 0.97, "DD-PBE0": 1.29, "HISS": 1.48, "HSE06, relaxed": 0.98}}}, "search": "43 relaxations at neighbouring places, 53 NEBs and 53 saddles, some of which may be the same", "hops": [{"hop": "the spare oxide ion moves on", "the_spare's_place_moves,_whichever_O_takes_it,_by_Å": 4.11, "saddles_on_the_way": 3, "film's_change": {"furthest_move": "O by 2.21 Å", "move_over_0.5_Å": "7 O, 7 Zn and 1 In", "bonds_broken": "2 In–O and 8 Zn–O", "bonds_made": "3 In–O and 8 Zn–O"}, "saddle": {"its_unstable_mode_moves_most": "O", "moving_O's_metals": "Zn at 1.88 Å (4 O), In at 2.09 Å (5 O), In at 2.15 Å (6 O)", "atoms_within_3.5_Å_of_the_moving_O_xyz": "O 0.00 0.00 0.00; Zn 0.89 -0.66 1.52; In -1.79 -0.83 -0.67; In 0.21 1.53 -1.50; O -1.73 1.92 -0.79; O -0.86 -2.72 -0.05; O -1.17 -0.12 -2.64; Zn -1.65 2.14 1.09; O 2.10 -2.03 0.92; O 1.85 2.46 -0.23; O -0.40 -0.70 3.09; In 1.18 -2.93 -0.67; Zn 2.85 1.26 0.97; O 1.86 0.74 -2.60; O 2.15 0.46 2.54", "imaginary_wavenumber_cm⁻¹": 87}, "end": {"it_is": "an oxide ion", "its_anions": [{"atom": "O", "its_metals_(and_how_many_O_each_has)": "Zn at 2.00 Å (5 O), Zn at 2.01 Å (4 O), In at 2.07 Å (6 O)", "Bader_charge_e": -1.26}]}, "end_over_the_start_eV": {"r²SCAN": 0.32, "HSE06": 0.3, "DD-PBE0": 0.3, "HISS": 0.29, "HSE06, relaxed": 0.3}, "barrier_eV": {"r²SCAN": 0.67, "HSE06": 0.74, "DD-PBE0": 0.74, "HISS": 0.82, "HSE06, relaxed": 0.73}, "barrier's_range_across_methods": {"eV": 0.16, "percent_of_their_mean": 21}, "zero-point_change_eV": -0.02, "rates": {"100 °C": {"prefactor_THz": 83.0, "log10_of_the_rate_per_second": {"HSE06": 4.0, "DD-PBE0": 3.9, "HISS": 2.8, "HSE06, relaxed": 4.0}, "range_in_decades": 1.2}, "250 °C": {"prefactor_THz": 84.0, "log10_of_the_rate_per_second": {"HSE06": 6.8, "DD-PBE0": 6.8, "HISS": 6.0, "HSE06, relaxed": 6.9}, "range_in_decades": 0.9}, "400 °C": {"prefactor_THz": 84.0, "log10_of_the_rate_per_second": {"HSE06": 8.4, "DD-PBE0": 8.4, "HISS": 7.8, "HSE06, relaxed": 8.4}, "range_in_decades": 0.7}}, "notes": ["At the saddle, in r²SCAN, the highest filled level lies over the conduction edge or within 0.3 eV of it, so in a larger cell the band may take its electrons.", "Much of the cell rearranges on the way, so its barrier and prefactor may depend strongly on the cell's size."]}, {"hop": "the spare oxide ion moves on", "the_spare's_place_moves,_whichever_O_takes_it,_by_Å": 4.4, "saddles_on_the_way": 7, "film's_change": {"furthest_move": "O by 2.85 Å", "move_over_0.5_Å": "8 O and 3 Zn", "bonds_broken": "2 In–O and 9 Zn–O", "bonds_made": "1 In–O and 8 Zn–O"}, "saddle": {"its_unstable_mode_moves_most": "O", "moving_O's_metals": "Zn at 1.87 Å (4 O), Zn at 1.89 Å (4 O), Zn at 2.43 Å (5 O), In at 2.45 Å (6 O)", "atoms_within_3.5_Å_of_the_moving_O_xyz": "O 0.00 0.00 0.00; Zn 1.77 0.61 -0.09; Zn -0.45 -1.80 0.36; Zn -0.71 0.32 2.30; In -0.57 0.76 -2.26; O 0.94 2.03 -1.32; O -2.39 0.50 -1.26; Zn -0.13 2.82 0.05; O -1.24 2.09 1.53; O -1.43 -1.49 2.05; O 1.24 -2.71 0.03; Zn -2.70 1.36 0.39; O 0.89 1.15 3.09; O 3.27 -0.33 -1.01; O -1.52 -2.96 -0.94", "imaginary_wavenumber_cm⁻¹": 114}, "end": {"it_is": "an oxide ion", "its_anions": [{"atom": "O", "its_metals_(and_how_many_O_each_has)": "Zn at 1.91 Å (3 O), Zn at 1.99 Å (4 O), Zn at 2.01 Å (5 O), Zn at 2.11 Å (5 O)", "Bader_charge_e": -1.26}]}, "end_over_the_start_eV": {"r²SCAN": 0.13, "HSE06": 0.13, "DD-PBE0": 0.13, "HISS": 0.09, "HSE06, relaxed": 0.13}, "barrier_eV": {"r²SCAN": 0.83, "HSE06": 0.86, "DD-PBE0": 0.86, "HISS": 0.86, "HSE06, relaxed": 0.86}, "barrier's_range_across_methods": {"eV": 0.03, "percent_of_their_mean": 3}, "zero-point_change_eV": 0.0, "rates": {"100 °C": {"prefactor_THz": 68.0, "log10_of_the_rate_per_second": {"r²SCAN": 2.6, "HSE06": 2.3, "DD-PBE0": 2.3, "HISS": 2.3, "HSE06, relaxed": 2.3}, "range_in_decades": 0.4}, "250 °C": {"prefactor_THz": 76.0, "log10_of_the_rate_per_second": {"r²SCAN": 5.9, "HSE06": 5.6, "DD-PBE0": 5.6, "HISS": 5.6, "HSE06, relaxed": 5.6}, "range_in_decades": 0.3}, "400 °C": {"prefactor_THz": 80.0, "log10_of_the_rate_per_second": {"r²SCAN": 7.7, "HSE06": 7.5, "DD-PBE0": 7.5, "HISS": 7.5, "HSE06, relaxed": 7.5}, "range_in_decades": 0.2}}}], "barriers_of_the_other_hops_that_were_found,_in_r²SCAN_at_the_lower_cutoff_eV": [0.85, 1.07, 1.1, 1.3, 1.31, 1.38, 1.46], "notes": ["In r²SCAN, another charge's lowest form lies under the top of every hop that was found, so it may sooner change its charge. Doing so in place may take more."]}, {"charge": "0", "start": {"it_is": "a peroxide ion", "bonds": ["O–O at 1.513 Å"], "its_anions": [{"atom": "O", "its_metals_(and_how_many_O_each_has)": "Zn at 2.00 Å (4 O), Zn at 2.08 Å (4 O), Zn at 2.22 Å (5 O)", "Bader_charge_e": -0.74}, {"atom": "O", "its_metals_(and_how_many_O_each_has)": "Zn at 2.04 Å (5 O), In at 2.13 Å (5 O), Zn at 2.13 Å (5 O)", "Bader_charge_e": -0.71}]}, "other_charges'_lowest_forms,_with_electrons_at_the_conduction_edge": {"−1": {"away_Å": 1.8, "over_this_start,_with_that_move_but_no_barrier_eV": {"r²SCAN": -0.38, "HSE06": -0.33, "DD-PBE0": -0.64, "HISS": -0.63, "HSE06, relaxed": -0.35}}, "−2": {"away_Å": 7.6, "over_this_start,_with_that_move_but_no_barrier_eV": {"r²SCAN": -0.99, "HSE06": -1.3, "DD-PBE0": -1.92, "HISS": -2.11, "HSE06, relaxed": -1.33}}}, "search": "36 relaxations at neighbouring places, 13 NEBs and 20 saddles, some of which may be the same", "hops": [{"hop": "the O–O bond passes to another pair of O", "saddles_on_the_way": 1, "film's_change": {"furthest_move": "O by 1.34 Å", "move_over_0.5_Å": "1 O", "bonds_made": "1 In–O"}, "saddle": {"its_unstable_mode_moves_most": "O", "bonds": ["O–O at 1.869 Å"], "its_anions": [{"atom": "O", "its_metals_(and_how_many_O_each_has)": "Zn at 2.02 Å (4 O), Zn at 2.04 Å (5 O), Zn at 2.22 Å (4 O), In at 2.33 Å (6 O)", "Bader_charge_e": -0.98}, {"atom": "O", "its_metals_(and_how_many_O_each_has)": "Zn at 1.96 Å (4 O), In at 2.18 Å (6 O), Zn at 2.24 Å (5 O)", "Bader_charge_e": -0.7}], "moving_O's_metals": "Zn at 1.96 Å (4 O), In at 2.18 Å (6 O), Zn at 2.24 Å (5 O)", "atoms_within_3.5_Å_of_the_moving_O_xyz": "O 0.00 0.00 0.00; O -1.52 -0.99 0.46; Zn 1.45 -1.23 0.49; In -0.81 -0.99 -1.76; O 1.66 1.39 -0.35; Zn -1.68 0.92 1.15; O -1.50 2.27 -0.24; Zn 0.30 2.48 -1.22; O -0.57 0.62 2.81; Zn -0.83 -1.37 2.53; O 0.10 -2.77 -1.18; O 0.57 -2.44 1.85; O 2.52 -1.61 -1.05; Zn 1.39 0.78 2.89; O 2.59 -0.47 2.02; O -2.23 0.41 -2.54; Zn 3.21 0.34 -1.15", "imaginary_wavenumber_cm⁻¹": 256}, "end": {"it_is": "a peroxide ion", "bonds": ["O–O at 1.497 Å"], "its_anions": [{"atom": "O", "its_metals_(and_how_many_O_each_has)": "Zn at 2.05 Å (4 O), Zn at 2.15 Å (5 O), In at 2.34 Å (5 O)", "Bader_charge_e": -0.74}, {"atom": "O", "its_metals_(and_how_many_O_each_has)": "Zn at 2.00 Å (5 O), In at 2.33 Å (6 O)", "Bader_charge_e": -0.69}]}, "end_over_the_start_eV": {"r²SCAN": -0.59, "HSE06": -0.53, "DD-PBE0": -0.53, "HISS": -0.44, "HSE06, relaxed": -0.52}, "barrier_eV": {"r²SCAN": 0.37, "HSE06": 0.82, "DD-PBE0": 0.84, "HISS": 1.17, "HSE06, relaxed": 0.84}, "barrier's_range_across_methods": {"eV": 0.8, "percent_of_their_mean": 98}, "zero-point_change_eV": -0.06, "rates": {"100 °C": {"prefactor_THz": 9.7, "log10_of_the_rate_per_second": {"r²SCAN": 8.0, "HSE06": 1.9, "DD-PBE0": 1.6, "HISS": -2.8, "HSE06, relaxed": 1.6}, "range_in_decades": 10.8}, "250 °C": {"prefactor_THz": 7.1, "log10_of_the_rate_per_second": {"r²SCAN": 9.3, "HSE06": 4.9, "DD-PBE0": 4.7, "HISS": 1.6, "HSE06, relaxed": 4.7}, "range_in_decades": 7.7}, "400 °C": {"prefactor_THz": 6.3, "log10_of_the_rate_per_second": {"r²SCAN": 10.0, "HSE06": 6.6, "DD-PBE0": 6.5, "HISS": 4.0, "HSE06, relaxed": 6.5}, "range_in_decades": 6.0}}, "notes": ["At the saddle, in HISS, it's at least partly spin-polarised, though the structure was found without spin."]}], "barriers_of_the_other_hops_that_were_found,_in_r²SCAN_at_the_lower_cutoff_eV": [0.92, 0.95, 1.23, 1.31, 1.6], "notes": ["r²SCAN's search also met a minimum 0.59 eV under the start, with the defect 3.1 Å away and 3 of the atoms moved by over 0.5 Å.", "In r²SCAN, HSE06, DD-PBE0, HISS and relaxed HSE06, another charge's lowest form lies under the top of every hop that was found, so it may sooner change its charge in a film that has free electrons. Doing so in place may take more."]}], "note_on_the_runs": "A run of rough relaxations has up to four, with the time of all and the steps of the longest.", "run_times": ["rough r²SCAN relaxations of a search, in our DFT code, 21 runs (154 atoms): 280 to 2,690 s each on 4 vCPUs (AMD EPYC, Intel Xeon).", "rough r²SCAN bands, with their saddles and descents, in our DFT code, 66 runs (154 atoms): 229 to 4,234 s each on 4 vCPUs (AMD EPYC, AMD EPYC 9755, Intel Xeon).", "r²SCAN saddle search and single point, in our DFT code, 3 runs (154 atoms): 288 to 640 s each on 8 vCPUs (AMD EPYC 9755, Intel Xeon).", "single points in HSE06, DD-PBE0, HISS, with the search for lower states, in our DFT code, 6 runs (154 atoms): 34 to 145 s each on one H100.", "HSE06 saddle search and single point, in our DFT code, 3 runs (154 atoms): 24 to 28 s each on one H100.", "r²SCAN relaxation and single point, in our DFT code, 3 runs (154 atoms): 135 to 242 s each on 8 vCPUs (AMD EPYC, AMD EPYC 9755, Intel Xeon).", "HSE06 relaxation and single point, in our DFT code, 3 runs (154 atoms): 19 to 28 s each on one H100.", "the whole cell's rough r²SCAN force constants, by finite differences, in our DFT code, 6 runs (154 atoms): 145 to 221 s each on one H100.", "single points in r²SCAN, HSE06, DD-PBE0, HISS, with the search for lower states, in our DFT code, 2 runs (154 atoms): 37 to 62 s each on one H100."]}